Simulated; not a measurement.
{"formula": "ScMn4As2", "space_group": "P4_2/mnm", "property": "magnetic ground state among collinear orders", "method": {"name": "r²SCAN", "program": "dft", "known_error": "On metals of V to Ni other than oxides and halides in our tests, it told rightly whether a magnet has a net moment or is an antiferromagnet in 82 of 96, made strong magnets' net moments 14% too large on average, and gave moments to 13 of 22 that have no magnetic order. Its competing phases and elements may have used any of our builds. Put on one zero, their energies agreed within 0.13 meV per atom in nine of ten, but about one magnetic run in fifty ended in another state."}, "notes": ["The moments are spins alone, and a site's is that within a sphere whose radius is about 0.4 of its atom's shortest bond.", "Plain r²SCAN's moments in the antiferromagnetic metals that we tested were about right where the measured ones are large, but 1 to 2 μB too high where those are about 2 μB or less. Plain r²SCAN also gives moments, small or large, to many metals that have no magnetic order.", "r²SCAN's large moments on Mn made several metals' volumes over 5% too large in our tests."], "caution": "Some of these results are doubtful; see the notes after them.", "structure": {"cell": {"a": 7.449, "c": 3.892}, "sites": [["Sc", "2a", 0, 0, 0], ["Mn", "8i", 0.1495, 0.5944, 0], ["As", "4f", 0.3012, 0.3012, 0]], "relaxed_in": "r²SCAN", "starting_structure": "a guess, made by putting other elements into another crystal's structure, and relaxing or resizing it with learned potentials"}, "values": {"magnetic_order": "antiferromagnetic", "kind_of_order_is_decided_in_this_method": true, "net_moment_μB_per_formula_unit": 0.0, "site_moments_μB": {"Sc": [0.09, -0.09], "Mn": [3.21, -3.21]}, "list_of_orders": [{"order": "the ground state's order (spins opposed in none of the Mn–Mn pairs at 2.63 Å, 4/5 at 2.69 Å and none at 3.89 Å)", "energy_meV_per_magnetic_atom": -237}, {"order": "spins opposed in none of the Mn–Mn pairs at 2.63 Å, 1/5 at 2.69 Å and none at 3.89 Å", "energy_meV_per_magnetic_atom": -168}, {"order": "spins opposed in all of the Mn–Mn pairs at 2.63 Å, 2/5 at 2.69 Å and none at 3.89 Å", "energy_meV_per_magnetic_atom": -121}, {"order": "spins opposed in all of the Mn–Mn pairs at 2.63 Å, 2/5 at 2.69 Å and all at 3.89 Å", "energy_meV_per_magnetic_atom": -117}, {"order": "parallel spins", "energy_meV_per_magnetic_atom": 0}]}, "ground_state": {"method": "r²SCAN", "program": "dft", "energy_above_hull_meV_per_atom": 105}, "notes_on_the_results": {"notes": ["By their coarse meshes of k-points, the list's energies can be several meV off.", "Spins are parallel out to 2.63 Å, and opposed in 4/5 of the Mn–Mn pairs at 2.69 Å and in none at 3.89 Å. The spins form alternating (001) layers, 1.9 Å apart.", "This is the lowest state found from 44 collinear starts. The list's distances and energies, per Mn, are from rougher runs with fewer k-points, on one structure close to the final one. With the two compared states relaxed and with the full k-points, this state lies 172 meV per Mn below parallel spins. The list leaves out further states, from −116 up."]}}